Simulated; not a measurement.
{"reaction": "RuCl4 + SiHCl3 → Ru(SiCl3)Cl3 + HCl", "what": "Silylation in the gas: the SiCl3 of SiHCl3 takes the place of Cl on Ru, and that leaves with its H.", "about": "One reaction of two uncharged molecules in the gas. The first is a precursor for atomic layer or chemical vapour deposition, a fragment of one or the product of its earlier exchanges, and the other a co-reactant, etchant, by-product or radical that it may meet. Such reactions run where doses overlap, and are only analogues of those on a surface. The reaction was listed by rule, so the same pair may react faster in another way, and its molecules may never have been made. Each is taken as a monomer, though some, such as BH3 and many of Al's, dimerise. Formulas show which atoms are joined, and no multiple bonds.", "method": {"program": "PySCF 2.15.1, in Gaussian basis sets with density fitting. Elements beyond Kr have scalar-relativistic core potentials, and lighter ones no relativity.", "search": "The learned potential OrbMol-v2 searched each molecule's shapes, conformers and spins. It sought the path from random guesses with the bonds half made, and by drawing the free molecules together, and followed each saddle down on both sides. Isomers of one complex are taken to interconvert freely.", "structures": "The lowest few forms of each molecule and the lowest path's saddles were relaxed in ωB97X-D3(BJ), in def2-TZVP with def2-SVP on C and H. So were that path's intermediates, and the reactants' complex and the deepest one where the potential binds them by over 34 kJ/mol, in one whole spin. That functional also gave the harmonic vibrations (by finite differences), the dipoles, the Mayer bond orders and the Hirshfeld charges, whose free atoms are spherical, spin-restricted Hartree–Fock ones.", "energies": "Single points on those structures in def2-TZVPD, with no counterpoise correction. ωB97M-V is the main method, and each molecule has the spin that is lowest in it. Open shells are unrestricted, and so is a singlet saddle, pair's complex or molecule with a partly filled d shell, where ωB97X-D3(BJ) finds that lower. Those states were tested for stability only in that functional, from which the others start. The d⁰ molecules of Cr, Ru and Os were tested too, unless a doubt says otherwise, but are taken as open shells only where all four functionals prefer that by 8 kJ/mol or more, since exact exchange favours it. Other singlet molecules are restricted and untested. r²SCAN has no exact exchange, and usually puts barriers too low. Spin–orbit coupling is left out, but for the levels of free O, OH and halogen atoms, which are from separate first-order PBE0 runs in our DFT code.", "CCSD(T)": "On restricted Hartree–Fock orbitals with a frozen core, in def2-TZVPP, plus MP2's change on going to def2-QZVPP. It isn't extrapolated to a complete basis. Transition metals' outer s and p shells, and the d shells of Ga to Br and In to I, are correlated in these valence bases with no counterpoise correction, which overbinds their saddles and complexes (by up to 26 kJ/mol, or 39%, in a few tests in MP2).", "thermal_terms": "Ideal gases at 1 bar, of rigid rotors with unscaled harmonic vibrations, each in one conformer. The entropy of modes under about 100 cm⁻¹ is damped by Grimme's formula. All the methods share these terms.", "rates": "Transition-state theory from the free reactants over each saddle, with Eckart's tunnelling. That is in series with their meeting, as hard spheres 5 Å across, and with the products' parting, by detailed balance with such a meeting (or for a single product, with its falling apart at kT/h). They're forward rates, in the limit of high pressure, with any complex in a steady state. An error of 10 kJ/mol changes one eightfold at 300 °C. The shared entropies' error can be tenfold too, and isn't in the spread."}, "known_errors": ["Against measurements on small molecules, ωB97M-V missed three of our five marks. Its reaction enthalpies are off by 7 kJ/mol on average (8%) in 27 cases with no transition metal, which passed, and by 20 (24%) in 14 with one, which missed. Its 16 rates of abstraction are off threefold on average, which passed. Its 12 other rates are off twentyfold, and their changes between like cases by 106%, which missed. The worst are its only two of transition metals: Ti(NMe2)4 with NH3 is ten million times too slow, for no known reason, and Fe(CO)4 with H2, which changes spin, 20,000 times too fast. Its 20 activation energies are off by 7 kJ/mol (42%), which missed. In that order CCSD(T), which lacks that Ti case, is off by 6%, 16%, elevenfold, eightfold and 21%. Four more cases have no calculated rate. Nearly all the rates are of silanes and germanes, and none is of Mo, W, Ru, Rh or Ir, nor of an exchange between centres, a silylation, an addition to an oxo or a transfer of O.", "In 47 random cases with a rate, most of them small, a separate search from other random starts gave one over ten times higher in 1 (2%), by 300,000 times, and over ten times lower in 2.", "DFT refines only the potential's lowest saddle for a stage, unless that fails. "], "molecules": {"RuCl4": {"spin": "singlet", "other_spins_over_it_kJ_mol": {"quintet": {"ωB97M-V": 25.2, "PW6B95-D3(BJ)": 20.9, "PBE0-D3(BJ)": 6.1, "r²SCAN-D4": -11.8}, "triplet": {"ωB97M-V": 33.0, "PW6B95-D3(BJ)": 28.4, "PBE0-D3(BJ)": 22.0, "r²SCAN-D4": 18.0}}, "reacting_bonds": ["Ru–Cl 2.16 Å, order 1.10"], "charges_e": ["Ru +0.51"], "dipole_D": 0.01, "symmetry_number": 12}, "SiHCl3": {"spin": "singlet", "reacting_bonds": ["H–Si 1.47 Å, order 0.94"], "dipole_D": 0.83, "symmetry_number": 3}, "Ru(SiCl3)Cl3": {"spin": "singlet", "other_spins_over_it_kJ_mol": {"triplet": {"ωB97M-V": 5.8, "PW6B95-D3(BJ)": 7.1, "PBE0-D3(BJ)": 3.8, "r²SCAN-D4": 5.2}}, "reacting_bonds": ["Ru–Si 2.26 Å, order 1.07"], "charges_e": ["Ru +0.36"], "dipole_D": 1.21, "symmetry_number": 3}, "HCl": {"spin": "singlet", "reacting_bonds": ["H–Cl 1.28 Å, order 0.99"], "dipole_D": 1.26, "symmetry_number": 1}}, "reaction_enthalpy_at_298_K_kJ_mol": {"ωB97M-V": -48.6, "PW6B95-D3(BJ)": -46.5, "PBE0-D3(BJ)": -52.5, "r²SCAN-D4": -40.1, "CCSD(T)": -63.3, "range": "23.2 kJ/mol, 46% of their mean size", "signs": "agree"}, "of_which_zero_point_kJ_mol": -4.7, "reaction_entropy_at_298_K_J_mol_K": -24.0, "ωB97M-V_reaction_free_energy_at_1_bar_kJ_mol": {"100 °C": -39.2, "200 °C": -36.2, "300 °C": -33.3, "400 °C": -30.4}, "paths": [{"whole_spin": "singlet", "tries": 192, "path": "The lowest found. A lower one may exist.", "stages": [{"saddle_between": "the reactants' complex and the products' complex, by descents in DFT", "imaginary_mode_cm-1": "408i", "enthalpy_over_the_free_reactants_at_298_K_kJ_mol": {"ωB97M-V": 104.5, "PW6B95-D3(BJ)": 94.3, "PBE0-D3(BJ)": 88.4, "r²SCAN-D4": 78.1, "CCSD(T)": 80.1, "range": "26.4 kJ/mol, 30% of their mean size", "signs": "agree"}, "of_which_zero_point_kJ_mol": -1.4, "entropy_at_298_K_J_mol_K": -169.4, "parting": ["Ru–Cl 2.42 Å, order 0.82", "H–Si 1.83 Å, order 0.29"], "forming": ["Ru–Si 2.39 Å, order 0.73", "H–Cl 1.98 Å, order 0.10"], "other_bonds_between_the_two": ["Ru–Cl 2.74 Å, order 0.28", "Ru–H 1.60 Å, order 0.54"], "charge_on_the_first_reactants_atoms_e": -0.26, "structure_Å": "Ru 0.00 0.00 0.00; Cl -1.06 -2.00 0.84; Cl -2.03 0.88 -0.11; Cl 0.76 1.75 -1.16; Cl 0.65 0.08 2.09; Cl 2.48 -1.08 -0.43; Si 0.92 -1.41 -1.69; H -0.70 -1.12 -0.90; Cl 1.12 -0.64 -3.52; Cl 0.54 -3.36 -1.87"}]}], "rates": {"°C": [100, 200, 300, 400], "log10_rate_constant_cm3_per_molecule_and_s": {"ωB97M-V": [-29.9, -26.6, -24.5, -22.9], "PW6B95-D3(BJ)": [-28.5, -25.5, -23.6, -22.1], "PBE0-D3(BJ)": [-27.6, -24.9, -23.0, -21.7], "r²SCAN-D4": [-26.2, -23.7, -22.1, -20.9], "CCSD(T)": [-26.5, -23.9, -22.3, -21.0], "range": [3.7, 2.9, 2.4, 2.0]}, "ωB97M-V_log10_chance_per_collision": [-20.3, -17.1, -14.9, -13.4], "ωB97M-V_limited_at_300_°C_by": "a saddle", "ωB97M-V_tunnelling_factor_at_the_highest_saddle": [1.1, 1.1, 1.0, 1.0]}, "doubts": ["Some of these results are doubtful; see the notes after them."], "notes_on_the_results": {"doubts": ["RuCl4 is lower as a quintet in r²SCAN-D4 (12 kJ/mol), but every method's values are for the singlet."]}, "run_times": ["search over shapes, conformers and spins, with the learned potential OrbMol-v2, 4 runs (2 to 8 atoms): 10 to 56 s each on 4 vCPUs (AMD EPYC).", "ωB97X-D3(BJ) relaxations and vibrations, and single points in four functionals, in PySCF, 2 runs (5 to 8 atoms): 3,400 to 9,761 s each on 16 vCPUs (AMD EPYC).", "ωB97X-D3(BJ) relaxations and vibrations, and single points in four functionals, in PySCF (5 atoms): 83 s on 8 vCPUs (Intel Xeon).", "ωB97X-D3(BJ) relaxations and vibrations, and single points in four functionals, in PySCF (2 atoms): 8 s on 4 vCPUs (AMD EPYC).", "search for a reaction's path, with the learned potential OrbMol-v2, 2 runs (10 atoms): 287 to 462 s each on 16 vCPUs (AMD EPYC).", "ωB97X-D3(BJ) saddle search and vibrations, and single points in four functionals, in PySCF (10 atoms): 2,474 s on 16 vCPUs (AMD EPYC).", "CCSD(T) in a triple-zeta basis, and MP2 in that and a quadruple-zeta one, in PySCF (10 atoms): 8,711 s on 32 vCPUs (AMD EPYC).", "CCSD(T) in a triple-zeta basis, and MP2 in that and a quadruple-zeta one, in PySCF (5 atoms): 392 s on 8 vCPUs (AMD EPYC).", "CCSD(T) in a triple-zeta basis, and MP2 in that and a quadruple-zeta one, in PySCF, 2 runs (2 to 5 atoms): 4 to 143 s each on 4 vCPUs (AMD EPYC).", "CCSD(T) in a triple-zeta basis, and MP2 in that and a quadruple-zeta one, in PySCF (8 atoms): 2,509 s on 16 vCPUs (Intel Xeon)."]}